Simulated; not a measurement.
{"formula": "TiPd4Au4", "space_group": "I4/mmm", "property": "orbital make-up of the electronic states", "method": {"name": "r²SCAN, with Löwdin's projections of the states", "program": "our DFT code", "known_error": "In our tests on 61 crystals, our DFT code and VASP agreed within 0.05 eV on a centre and 1 point on a share nine times in ten, but another choice of orbitals often changes a share by 10 to 60% of itself, and typically moves a centre by 0.1 eV, or by 0.3 for an early metal's d and 0.7 for a metal's p."}, "notes": ["Our DFT code projects the states on free atoms' orbitals, made orthogonal by Löwdin's method, and our own script averages over energy, so counts and shares are approximate.", "A shell's centre is the mean energy of the middle 80% of its filled states, over all its element's atoms, and its marks are the means around their 10% and 90% points. Its count includes its share of the bonds, so a formally empty shell has one too.", "Energies are from the Fermi level, and states are counted down to −12 eV, or −17 for Ti 3d. A shell may have gaps between its marks, so its centre is a mean and needn't be a level. Weight in a distant band can pull a mark far out, and the centre too.", "Densities of states are of both spins, and are converged to about 5%, except beside narrow peaks and in dips. Those at the Fermi level are averaged over about 0.1 eV, so beside a steep edge they take in its tail.", "The rest of the states lies in shells that aren't named, such as most elements' outer s, or in no orbital, as between the atoms. Most metals' empty p shells aren't projected on, so their neighbours' counts and shares take in part of that weight.", "These states are calculated without spin–orbit coupling, which would split Au 5d."], "values": {"filled_shells": {"Ti 3d": {"electrons_per_atom": 2.6, "centre_eV": -2.88, "lower_mark_eV": -5.3, "upper_mark_eV": -0.5}, "Pd 4d": {"electrons_per_atom": 9.4, "centre_eV": -2.87, "lower_mark_eV": -5.3, "upper_mark_eV": -1.1}, "Au 5d": {"electrons_per_atom": 9.7, "centre_eV": -4.56, "lower_mark_eV": -6.3, "upper_mark_eV": -2.2}}, "states_at_the_fermi_level_per_eV_per_atom": 0.26, "mean_states_per_eV_per_atom_in_ranges_from_the_fermi_level": {"−1.5 to 0 eV": 0.81, "−0.3 to 0 eV": 0.26, "0 to 0.3 eV": 0.29, "0 to 1.5 eV": 0.76}, "shares_at_the_fermi_level_percent": {"Pd 4d": 25, "Ti 3d": 25, "Au 5d": 11, "the rest": 39}, "states_at_the_fermi_level_per_eV_per_atom_of_its_element": {"Ti 3d": 0.58, "Pd 4d": 0.15, "Au 5d": 0.063}}, "structure": {"cell": {"a": 8.641, "c": 3.859}, "sites": [["Ti", "2a", 0, 0, 0], ["Pd", "8h", 0.3415, 0.3415, 0], ["Au", "8i", 0.3272, 0, 0]], "relaxed_in": "r²SCAN", "starting_structure": "a guess, made by putting other elements into another crystal's structure, and relaxing or resizing it with learned potentials"}, "ground_state": {"method": "r²SCAN", "program": "our DFT code", "energy_above_hull_meV_per_atom": 0, "magnetic_order": "none"}, "notes_on_the_results": {"notes": ["Within 1.5 eV of the Fermi level the density of states, per eV and atom and averaged over about 0.1 eV, is highest (1.50) at −1.40 eV. Within 1.5 eV of the Fermi level it is lowest (0.25) at −0.05 eV."]}, "run_times": {"this_property": ["Our DFT code, r²SCAN single point with density of states (9 atoms, 10×10×10 k-mesh, 19×19×19 k-mesh for the density of states): 41 s on 16 vCPUs (AMD EPYC)."]}}